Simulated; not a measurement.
{"formula": "BaV2F12", "space_group": "C2", "property": "infrared spectrum", "method": {"name": "r²SCAN+rVV10, from the harmonic vibrations at Γ and the Born charges, with the response to a field in r²SCAN", "program": "dft", "known_error": "In our tests of r²SCAN on 200 measured infrared and Raman lines of 41 crystals, half of the frequencies were within 1.6% and nine in ten within 7%, soft ones worst, but no intensity was compared with a measurement."}, "notes": ["By symmetry, the optical modes are 21A + 21B, seen in both Raman and infrared spectra.", "Only a few kinds of bond are examined in naming a mode's motion, so it may also stretch others.", "The lines are at their harmonic, transverse frequencies. Stability away from Γ wasn't calculated. Intensities are areas, averaged over directions and for a mole of the formula as it's written. A relative one has the largest as 100. Brackets give the direction of the field that is absorbed. Only the main shares of the kinetic energy are given.", "The remaining notes are on the crystal's structure and ground state.", "The gap of a halide in r²SCAN+rVV10 is typically 25 to 35% too narrow, by our tests."], "caution": "Some of these results are doubtful; see the notes after them.", "values": {"infrared_active_lines": 42, "strongest_line_cm-1": 654, "its_intensity_km_per_mol": 894, "total_intensity_km_per_mol": 5095, "highest_polar_longitudinal_frequency_cm-1": 807, "lines": [{"frequency_cm-1": 47, "symmetry": "B (⊥ b)", "relative_intensity": 0, "raman_active": true, "kinetic_energy": "F 68%, V 27%", "motion": "shifts VF₆ groups"}, {"frequency_cm-1": 60, "symmetry": "A (∥ b)", "relative_intensity": 0, "raman_active": true, "kinetic_energy": "F 67%, V 30%", "motion": "shifts VF₆ groups"}, {"frequency_cm-1": 72, "symmetry": "B (⊥ b)", "relative_intensity": 2, "raman_active": true, "kinetic_energy": "F 69%, Ba 28%", "motion": "turns VF₆ groups"}, {"frequency_cm-1": 84, "symmetry": "A (∥ b)", "relative_intensity": 5, "raman_active": true, "kinetic_energy": "F 59%, Ba 36%"}, {"frequency_cm-1": 92, "symmetry": "B (⊥ b)", "relative_intensity": 1, "raman_active": true, "kinetic_energy": "F 86%", "motion": "turns VF₆ groups"}, {"frequency_cm-1": 99, "symmetry": "A (∥ b)", "relative_intensity": 0, "raman_active": true, "kinetic_energy": "F 82%, V 17%"}, {"frequency_cm-1": 99, "symmetry": "B (⊥ b)", "relative_intensity": 0, "raman_active": true, "kinetic_energy": "F 93%", "motion": "turns VF₆ groups"}, {"frequency_cm-1": 114, "symmetry": "B (⊥ b)", "relative_intensity": 4, "raman_active": true, "kinetic_energy": "F 56%, Ba 38%"}, {"frequency_cm-1": 114, "symmetry": "A (∥ b)", "relative_intensity": 0, "raman_active": true, "kinetic_energy": "F 98%", "motion": "turns VF₆ groups"}, {"frequency_cm-1": 117, "symmetry": "A (∥ b)", "relative_intensity": 5, "raman_active": true, "kinetic_energy": "F 68%, Ba 27%"}, {"frequency_cm-1": 128, "symmetry": "A (∥ b)", "relative_intensity": 0, "raman_active": true, "kinetic_energy": "F 82%, V 17%"}, {"frequency_cm-1": 149, "symmetry": "B (⊥ b)", "relative_intensity": 5, "raman_active": true, "kinetic_energy": "F 56%, Ba 39%"}, {"frequency_cm-1": 164, "symmetry": "B (⊥ b)", "relative_intensity": 1, "raman_active": true, "kinetic_energy": "F 92%", "motion": "bends VF₆ groups"}, {"frequency_cm-1": 170, "symmetry": "A (∥ b)", "relative_intensity": 0, "raman_active": true, "kinetic_energy": "F 100%", "motion": "bends VF₆ groups"}, {"frequency_cm-1": 187, "symmetry": "B (⊥ b)", "relative_intensity": 0, "raman_active": true, "kinetic_energy": "F 99%", "motion": "bends VF₆ groups"}, {"frequency_cm-1": 195, "symmetry": "A (∥ b)", "relative_intensity": 1, "raman_active": true, "kinetic_energy": "F 97%", "motion": "bends VF₆ groups"}, {"frequency_cm-1": 205, "symmetry": "B (⊥ b)", "relative_intensity": 0, "raman_active": true, "kinetic_energy": "F 92%", "motion": "bends VF₆ groups"}, {"frequency_cm-1": 210, "symmetry": "A (∥ b)", "relative_intensity": 0, "raman_active": true, "kinetic_energy": "F 99%", "motion": "bends VF₆ groups"}, {"frequency_cm-1": 285, "symmetry": "B (⊥ b)", "relative_intensity": 16, "raman_active": true, "kinetic_energy": "F 67%, V 33%", "motion": "bends VF₆ groups"}, {"frequency_cm-1": 289, "symmetry": "A (∥ b)", "relative_intensity": 12, "raman_active": true, "kinetic_energy": "F 67%, V 32%", "motion": "bends VF₆ groups"}, {"frequency_cm-1": 294, "symmetry": "B (⊥ b)", "relative_intensity": 5, "raman_active": true, "kinetic_energy": "F 77%, V 22%", "motion": "bends VF₆ groups"}, {"frequency_cm-1": 298, "symmetry": "A (∥ b)", "relative_intensity": 3, "raman_active": true, "kinetic_energy": "F 79%, V 21%", "motion": "bends VF₆ groups"}, {"frequency_cm-1": 304, "symmetry": "B (⊥ b)", "relative_intensity": 10, "raman_active": true, "kinetic_energy": "F 79%, V 21%", "motion": "bends VF₆ groups"}, {"frequency_cm-1": 317, "symmetry": "A (∥ b)", "relative_intensity": 0, "raman_active": true, "kinetic_energy": "F 90%", "motion": "bends VF₆ groups"}, {"frequency_cm-1": 328, "symmetry": "B (⊥ b)", "relative_intensity": 11, "raman_active": true, "kinetic_energy": "F 92%", "motion": "bends VF₆ groups"}, {"frequency_cm-1": 345, "symmetry": "A (∥ b)", "relative_intensity": 0, "raman_active": true, "kinetic_energy": "F 97%", "motion": "bends VF₆ groups"}, {"frequency_cm-1": 349, "symmetry": "B (⊥ b)", "relative_intensity": 3, "raman_active": true, "kinetic_energy": "F 97%", "motion": "bends VF₆ groups"}, {"frequency_cm-1": 356, "symmetry": "A (∥ b)", "relative_intensity": 0, "raman_active": true, "kinetic_energy": "F 91%", "motion": "bends VF₆ groups"}, {"frequency_cm-1": 358, "symmetry": "B (⊥ b)", "relative_intensity": 8, "raman_active": true, "kinetic_energy": "F 90%", "motion": "bends VF₆ groups"}, {"frequency_cm-1": 361, "symmetry": "A (∥ b)", "relative_intensity": 16, "raman_active": true, "kinetic_energy": "F 91%", "motion": "bends VF₆ groups"}, {"frequency_cm-1": 434, "symmetry": "B (⊥ b)", "relative_intensity": 20, "raman_active": true, "kinetic_energy": "F 96%", "motion": "stretches V–F antisymmetrically"}, {"frequency_cm-1": 454, "symmetry": "A (∥ b)", "relative_intensity": 16, "raman_active": true, "kinetic_energy": "F 96%", "motion": "stretches V–F antisymmetrically"}, {"frequency_cm-1": 496, "symmetry": "B (⊥ b)", "relative_intensity": 35, "raman_active": true, "kinetic_energy": "F 94%", "motion": "stretches V–F antisymmetrically"}, {"frequency_cm-1": 518, "symmetry": "A (∥ b)", "relative_intensity": 6, "raman_active": true, "kinetic_energy": "F 97%", "motion": "stretches V–F antisymmetrically"}, {"frequency_cm-1": 632, "symmetry": "B (⊥ b)", "relative_intensity": 42, "raman_active": true, "kinetic_energy": "F 89%", "motion": "stretches V–F"}, {"frequency_cm-1": 649, "symmetry": "A (∥ b)", "relative_intensity": 43, "raman_active": true, "kinetic_energy": "F 74%, V 25%", "motion": "stretches V–F"}, {"frequency_cm-1": 654, "symmetry": "B (⊥ b)", "relative_intensity": 100, "raman_active": true, "kinetic_energy": "F 62%, V 38%", "motion": "stretches V–F antisymmetrically"}, {"frequency_cm-1": 661, "symmetry": "A (∥ b)", "relative_intensity": 10, "raman_active": true, "kinetic_energy": "F 81%, V 19%", "motion": "stretches V–F"}, {"frequency_cm-1": 730, "symmetry": "B (⊥ b)", "relative_intensity": 35, "raman_active": true, "kinetic_energy": "F 74%, V 26%", "motion": "stretches V–F antisymmetrically"}, {"frequency_cm-1": 742, "symmetry": "A (∥ b)", "relative_intensity": 71, "raman_active": true, "kinetic_energy": "F 70%, V 30%", "motion": "stretches V–F antisymmetrically"}, {"frequency_cm-1": 747, "symmetry": "B (⊥ b)", "relative_intensity": 81, "raman_active": true, "kinetic_energy": "F 76%, V 24%", "motion": "stretches V–F antisymmetrically"}, {"frequency_cm-1": 802, "symmetry": "A (∥ b)", "relative_intensity": 0, "raman_active": true, "kinetic_energy": "F 65%, V 35%", "motion": "stretches V–F antisymmetrically"}]}, "structure": {"cell": {"a": 4.798, "b": 9.317, "c": 9.569, "beta": 100.89}, "sites": [["Ba", "2a", 0, 0, 0], ["V", "4c", 0.0091, 0.3045, 0.7324], ["F", "4c", 0.0845, 0.4492, 0.1508], ["F", "4c", 0.1315, 0.1642, 0.6443], ["F", "4c", 0.1946, 0.9138, 0.281], ["F", "4c", 0.2116, 0.3752, 0.4126], ["F", "4c", 0.2343, 0.2402, 0.9044], ["F", "4c", 0.2412, 0.6986, 0.787]], "relaxed_in": "r²SCAN+rVV10", "starting_structure": "a guess, made by putting other elements into another crystal's structure, and relaxing or resizing it with learned potentials"}, "ground_state": {"method": "r²SCAN+rVV10", "program": "dft", "energy_above_hull_meV_per_atom": 0, "magnetic_order": "none"}, "notes_on_the_results": {"notes": ["The second strongest line, at 747 cm⁻¹, is 81% as strong as the strongest, so a small error could make them change places.", "The Born charges, as means over directions and each element's atoms, are 2.71 for Ba, 4.57 for V and −0.99 for F. A line's dipole needn't follow from the mean Born charges, since their principal values run from −2.08 to −0.36 for F.", "The stiffness against its softest strain is too small, or too uncertain, to tell whether the structure is mechanically stable.", "The remaining notes are on the crystal's structure and ground state.", "The crystal's relaxation began in space group P1 with 15 atoms in the primitive cell, and ended within 0.03 Å of the higher symmetry of space group C2."]}, "run_times": {"this_property": ["r²SCAN+rVV10 finite-difference Γ-point phonons with their ground state (15 atoms, 60 k-points): 3.0 min on 16 vCPUs (AMD EPYC).", "r²SCAN DFPT permittivity and Born charges with their ground state (15 atoms, 60 k-points, further k-points of its own for the field's response): 21 s on 16 vCPUs (AMD EPYC).", "Together these used 54 vCPU-minutes."]}}